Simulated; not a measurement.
{"formula": "Ba2TaAs3", "space_group": "Cmce", "property": "Bader charges", "method": {"name": "r²SCAN+rVV10, with Bader's analysis of the density", "program": "our DFT code", "known_error": "In our tests on over 100 crystals, our DFT code's and VASP's mean charges of an element differed by 0.01 e in the median, and by about 0.3 e at most, in perchlorates, where our DFT code's match a calculation with all the electrons."}, "notes": ["Sites are numbered by element in the order of the structure's list, and are given only where an element's atoms differ by 0.05 e or more.", "A Bader charge is not an oxidation state: in a salt it's usually smaller, and in an alloy it also counts how the atoms share the space.", "Our own script averages the atoms' charges, and gives any maximum of the density on a bond between two like atoms of a non-metal or metalloid to those atoms.", "The values leave out spin–orbit coupling."], "caution": "The crystal's structure or ground state is in some doubt; see the notes after the results.", "values": {"mean_charges_e": {"Ba": 1.39, "Ta": 1.39, "As": -1.39}, "charges_of_unlike_sites_e": {"As1": -1.29, "As2": -1.49, "As3": -1.38}, "mean_basin_volumes_Å3": {"Ba": 29.5, "Ta": 18.2, "As": 38.7}}, "structure": {"cell": {"a": 7.089, "b": 13.721, "c": 15.904}, "sites": [["Ba", "8f", 0, 0.0478, 0.1572], ["Ba", "8f", 0, 0.1428, 0.5718], ["Ta", "8f", 0, 0.243, 0.8401], ["As", "8e", 0.25, 0.3225, 0.25], ["As", "8f", 0, 0.0829, 0.3659], ["As", "8f", 0, 0.1484, 0.9676]], "relaxed_in": "r²SCAN+rVV10", "starting_structure": "a guess, made by putting other elements into another crystal's structure, and relaxing or resizing it with learned potentials"}, "ground_state": {"method": "r²SCAN+rVV10", "program": "our DFT code", "energy_above_hull_meV_per_atom": 19, "magnetic_order": "none"}, "notes_on_the_results": {"notes": ["The remaining notes are on the crystal's structure and ground state.", "The crystal lies 19 meV per atom above another structure of this formula, one built by analogy with a form of Ba₂TiAs₃, in space group Cmcm.", "In r²SCAN+rVV10, a gap as narrow as this crystal's is often half the real one, or less."]}, "run_times": {"this_property": ["Our DFT code, r²SCAN+rVV10 single point with Bader charges (24 atoms, 81 k-points): 64 s on 16 vCPUs (Intel Xeon)."]}}